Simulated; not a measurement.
{"formula": "Zn2Se3O8", "space_group": "C2/c", "property": "Bader charges", "method": {"name": "r²SCAN, with Bader's analysis of the density", "program": "our DFT code", "known_error": "In our tests on over 100 crystals, our DFT code's and VASP's mean charges of an element differed by 0.01 e in the median, and by about 0.3 e at most, in perchlorates, where our DFT code's match a calculation with all the electrons."}, "notes": ["Sites are numbered by element in the order of the structure's list, and are given only where an element's atoms differ by 0.05 e or more.", "A Bader charge is not an oxidation state: in a salt it's usually smaller, and in an alloy it also counts how the atoms share the space.", "Our own script averages the atoms' charges, and gives any maximum of the density on a bond between two like atoms of a non-metal or metalloid to those atoms.", "The remaining notes are on the crystal's structure and ground state.", "The gap in r²SCAN is typically 20 to 30% too narrow, by our tests."], "structure": {"cell": {"a": 12.922, "b": 5.161, "c": 11.621, "beta": 101.7}, "sites": [["Zn", "8f", 0.2303, 0.176, 0.3526], ["Se", "4e", 0, 0.9059, 0.25], ["Se", "8f", 0.1448, 0.1531, 0.0674], ["O", "8f", 0.0763, 0.1039, 0.3457], ["O", "8f", 0.1091, 0.1157, 0.6403], ["O", "8f", 0.2016, 0.3413, 0.1858], ["O", "8f", 0.2463, 0.4943, 0.4604]], "relaxed_in": "r²SCAN", "starting_structure": "a guess, made by putting other elements into another crystal's structure, and relaxing or resizing it with learned potentials"}, "values": {"mean_charges_e": {"Zn": 1.42, "Se": 2.08, "O": -1.13}, "charges_of_unlike_sites_e": {"O1": -1.14, "O2": -1.09, "O3": -1.16, "O4": -1.14}, "mean_basin_volumes_Å3": {"Zn": 9.3, "Se": 16.2, "O": 14.5}}, "ground_state": {"method": "r²SCAN", "program": "our DFT code", "energy_above_hull_meV_per_atom": 16, "magnetic_order": "none"}, "notes_on_the_results": {"notes": ["The basins leave out 3% of the cell, where the density is under 0.001 electrons per bohr³."]}, "run_times": {"this_property": ["Our DFT code, r²SCAN single point with Bader charges (26 atoms, 98 k-points): 18 s on 16 vCPUs (AMD EPYC)."]}}